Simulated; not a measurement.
{"film": "amorphous In–Ga–Zn oxide (In:Ga:Zn = 5:1:3)", "defect": "one added F", "series": "Added F atoms in amorphous In–Ga–Zn oxide (In:Ga:Zn = 5:1:3), from site to site", "method": "Plane-wave PAW DFT in our DFT code, at the one k-point (¼, ¼, ¼) and at the film's own fixed lattice. r²SCAN found the structures, with the middle of a smooth cutoff at 330 eV in the searches and then at 540 eV. HSE06, DD-PBE0 and HISS are single points at those structures, at 510 eV. DD-PBE0 has 1/ε∞ = 0.255 of exact exchange, by the film's calculated ε∞, and HISS is a double range-separated hybrid. An even number of electrons was relaxed without spin, and then tested for a lower magnetic state in r²SCAN, but not in the hybrids. \"HSE06, relaxed\" is no single point, but has each structure converged again in HSE06. At each charge DFT relaxed starting structures about the site. Where a first round of those gave a form of the wanted sort, with an even number of electrons, a learned potential proposed more. The lowest form of that sort was taken, which needn't be the lowest in the cell. Where hops were searched, it then settled, step by step, into any lower minimum that it reaches with its charge kept, either over less than 0.2 eV or, if that minimum is no hop away, by a way no higher than its lowest hop. The film wasn't annealed about it. Only the ion F⁻ was searched, between the film's atoms or in the place of an O that it pushes out. The first starts lay within about 3.5 Å of the chosen O, and were followed wherever they relaxed to. A hop moves the defect by over 1.5 Å, or changes which anions are bonded to each other. It keeps its charge all the way, and in r²SCAN has a barrier back of at least 0.15 eV. Ways on which the charge leaves for a band weren't aimed at, and don't count. A move of under 2.5 Å counts only if the ion both loses a metal and gains one. Changing places with an O was hardly searched. A hop may only cross the void that it's in, and leaving that can take several times as much, so the lowest doesn't show how mobile it is. A hop's barrier is r²SCAN's highest saddle over the start, with no zero-point energy or correction for images. Where it has several, those within 0.1 eV of that one were tested too, and some lower ones, as where its prefactor is large. Its rate adds the waiting time over any of them that lengthens the wait by a quarter or more in some method. An untested one may still be the slowest. A rate is along that one way, and counts no time in any minimum but the start. A hop's end may fall further. A single hop may be undone, so these aren't the activation energies of diffusion. Climbing-image nudged elastic bands (NEBs) ran towards the likeliest neighbouring minima. A saddle was sought at each hump, and any that converged was relaxed down both sides, until saddles, or NEBs with no hump, joined the two ends, or a few rounds had run. The lowest hops found are given, with each sort of end in turn. Rates are from harmonic transition-state theory with quantum modes and no thermal expansion, times Skodje and Truhlar's tunnelling factor for a parabolic barrier. A prefactor is one saddle's rate divided by exp(−barrier/kT), so it includes the zero-point energy, which the barrier leaves out. Every method's rate has r²SCAN's prefactor, in which any other mode within 15 cm⁻¹ of zero counts as 15. The modes are the whole cell's, at the lower cutoff. Structures and charges are r²SCAN's. A way that was still unjoined after a few rounds of NEBs was dropped, unless those put it under every joined hop, in which case more were run. In, Ga and Zn count as bonded to O, F or N within 2.65, 2.35 and 2.5 Å, and to Cl within 0.35 more. Two anions are bonded within 2.1 Å, or 2.3 with Cl. A metal's count of O leaves out an added O₂. Its bond to O is broken or made if it passes that length by 0.15 Å on both sides.", "film's_making": "The film is modelled by 6 cubic, periodic and stoichiometric cells of 168 atoms, with no surface and no hydrogen of their own. A learned potential cooled each from a melt, at 10 K/ps from 1,900 to 700 K, at no pressure. 2 more of this film's cells were dropped for beginning to crystallise. r²SCAN relaxed the cells to zero pressure, though a cube keeps a shear stress of about 1 GPa, and aged them: it put a vacancy (neutral, and +2) or a proton at each O, or a hydride beside each metal atom, relaxed, undid that and relaxed again, and kept any form that was over 0.04 eV lower with no O–O or metal–metal bond. A wider search can still find lower ones. A sputtered or ALD film isn't made so, and its structure may differ.", "known_errors": "At 14 sites of seven such defects in two compositions, r²SCAN's search was repeated with about twice the starts and paths. Two, of F and Cl in an O's place, found lower starts and hadn't ended. Of the others' 14 lowest barriers, eight stayed within 0.05 eV, and six fell, by 3 to 23%, so a lower hop is often missed. Converged again in cells four times as large, in r²SCAN at the lower cutoff, 13 barriers moved by 0.06 eV (root mean square; 4% of their mean), and one of them by about 20%. Another, which moves 26 atoms, didn't converge there. At the same structures, 94 r²SCAN barriers, none of them O₂'s, differed in VASP by 0.05 eV (root mean square; 4% of their mean), and the oxide ion's by 9%. Against the RPA at the same structures, 131 barriers of F, Cl, N₂ and the oxide ion differed by 8% in r²SCAN, 4% in HSE06, 5% in DD-PBE0 and 14% in HISS (root mean squares, over their mean of 1.3 eV). These defects' prefactors weren't tested, and nor was the harmonic approximation.", "lab_check": "We know of no measured barrier or rate that is surely this defect's, so these values are unchecked.", "cell": {"atoms": "In40 Ga8 Zn24 O96", "side_Å": 12.97, "film's_density_g/cm³": 6.31}, "site": "cell 5, site 83, an O that was chosen at random, apart from its cell's others", "charges": [{"charge": "−1", "start": {"it_is": "a fluoride ion", "its_anions": [{"atom": "F", "its_metals_(and_how_many_O_each_has)": "Zn at 2.02 Å (3 O), In at 2.33 Å (5 O), In at 2.38 Å (5 O)", "Bader_charge_e": -0.81}]}, "search": "21 relaxations at neighbouring places, 23 NEBs and 29 saddles, some of which may be the same", "hops": [{"hop": "F moves to another place", "its_move_Å": 1.74, "its_metals": {"kept": "Zn", "lost": "In2", "gained": "InZn"}, "saddles_on_the_way": 3, "at_the_highest": "a rearrangement on the way", "film's_change": {"furthest_move": "F by 1.74 Å", "move_over_0.5_Å": "1 F, 3 In and 3 O", "bonds_broken": "7 In–O", "bonds_made": "4 In–O and 1 Ga–O"}, "saddle": {"its_unstable_mode_moves_most": "In", "its_anions": [{"atom": "F", "its_metals_(and_how_many_O_each_has)": "Zn at 2.11 Å (3 O), Zn at 2.20 Å (4 O), In at 2.30 Å (5 O)", "Bader_charge_e": -0.81}], "moving_O's_metals": "Ga at 1.81 Å (4 O), Zn at 1.92 Å (4 O)", "atoms_within_3.5_Å_of_the_moving_O_xyz": "O 0.00 0.00 0.00; Ga 1.34 -0.45 -1.13; Zn -0.29 -1.26 1.42; In -1.19 2.39 0.54; O 0.79 0.31 -2.75; O -2.25 -0.87 1.67; O -0.53 2.54 -1.39; In -2.80 -0.85 -0.32; O 2.11 -1.97 1.11; O -0.36 -3.20 0.74; O -3.01 1.38 0.09; In -1.20 1.13 -2.89; O 3.23 0.04 -0.90; O -2.45 -0.36 -2.28; F 2.88 1.22 1.36; O 0.23 -1.00 3.35", "imaginary_wavenumber_cm⁻¹": 87}, "end": {"it_is": "a fluoride ion", "its_anions": [{"atom": "F", "its_metals_(and_how_many_O_each_has)": "Zn at 2.11 Å (3 O), Zn at 2.22 Å (4 O), In at 2.29 Å (5 O)", "Bader_charge_e": -0.81}]}, "end_over_the_start_eV": {"r²SCAN": 0.64, "HSE06": 0.68, "DD-PBE0": 0.69, "HISS": 0.81, "HSE06, relaxed": 0.71}, "barrier_eV": {"r²SCAN": 0.92, "HSE06": 1.05, "DD-PBE0": 1.07, "HISS": 1.33, "HSE06, relaxed": 1.11}, "barrier's_range_across_methods": {"eV": 0.41, "percent_of_their_mean": 38}, "zero-point_change_eV": -0.08, "rates": {"100 °C": {"prefactor_THz": 500.0, "log10_of_the_rate_per_second": {"r²SCAN": 2.3, "HSE06": 0.5, "DD-PBE0": 0.3, "HISS": -3.3, "HSE06, relaxed": -0.3}, "range_in_decades": 5.6}, "250 °C": {"prefactor_THz": 360.0, "log10_of_the_rate_per_second": {"r²SCAN": 5.7, "HSE06": 4.4, "DD-PBE0": 4.3, "HISS": 1.7, "HSE06, relaxed": 3.9}, "range_in_decades": 4.0}, "400 °C": {"prefactor_THz": 310.0, "log10_of_the_rate_per_second": {"r²SCAN": 7.6, "HSE06": 6.6, "DD-PBE0": 6.5, "HISS": 4.5, "HSE06, relaxed": 6.2}, "range_in_decades": 3.1}}}, {"hop": "F moves to another place", "its_move_Å": 2.56, "its_metals": {"kept": "none", "lost": "In2Zn", "gained": "InZn2"}, "saddles_on_the_way": 1, "film's_change": {"furthest_move": "F by 2.56 Å", "move_over_0.5_Å": "1 F", "bonds_broken": "1 Zn–O", "bonds_made": "1 Zn–O"}, "saddle": {"its_unstable_mode_moves_most": "F", "its_anions": [{"atom": "F", "its_metals_(and_how_many_O_each_has)": "In at 2.19 Å (5 O), Zn at 2.48 Å (4 O)", "Bader_charge_e": -0.8}], "atoms_within_3.5_Å_of_the_moving_F_xyz": "F 0.00 0.00 0.00; In 0.61 1.66 1.29; Zn -0.97 -0.78 2.15; O -0.63 2.38 -0.51; O 0.91 -0.18 2.35; O -2.45 0.33 1.26; In -2.42 1.16 -0.94; O -1.37 0.65 -2.73; O 2.18 -1.59 -1.68; In 0.15 2.07 -2.42; O -0.87 -2.57 -1.72; Zn -0.79 -3.25 0.08; O -0.42 -2.77 2.03; O 2.35 2.52 0.51", "imaginary_wavenumber_cm⁻¹": 91}, "end": {"it_is": "a fluoride ion", "its_anions": [{"atom": "F", "its_metals_(and_how_many_O_each_has)": "Zn at 2.08 Å (4 O), Zn at 2.12 Å (4 O), In at 2.53 Å (6 O)", "Bader_charge_e": -0.81}]}, "end_over_the_start_eV": {"r²SCAN": 0.82, "HSE06": 0.87, "DD-PBE0": 0.88, "HISS": 0.96, "HSE06, relaxed": 0.93}, "barrier_eV": {"r²SCAN": 1.07, "HSE06": 1.1, "DD-PBE0": 1.11, "HISS": 1.2, "HSE06, relaxed": 1.1}, "barrier's_range_across_methods": {"eV": 0.13, "percent_of_their_mean": 12}, "zero-point_change_eV": -0.01, "rates": {"100 °C": {"prefactor_THz": 5.3, "log10_of_the_rate_per_second": {"r²SCAN": -1.7, "HSE06": -2.1, "DD-PBE0": -2.2, "HISS": -3.4, "HSE06, relaxed": -2.2}, "range_in_decades": 1.8}, "250 °C": {"prefactor_THz": 5.2, "log10_of_the_rate_per_second": {"r²SCAN": 2.4, "HSE06": 2.1, "DD-PBE0": 2.1, "HISS": 1.2, "HSE06, relaxed": 2.1}, "range_in_decades": 1.3}, "400 °C": {"prefactor_THz": 5.1, "log10_of_the_rate_per_second": {"r²SCAN": 4.7, "HSE06": 4.5, "DD-PBE0": 4.4, "HISS": 3.7, "HSE06, relaxed": 4.5}, "range_in_decades": 1.0}}}], "barriers_of_the_other_hops_that_were_found,_in_r²SCAN_at_the_lower_cutoff_eV": [2.14, 2.19, 2.21, 2.3, 2.44, 2.52, 2.61]}], "note_on_the_runs": "A run of rough relaxations has up to four, with the time of all and the steps of the longest.", "run_times": ["rough r²SCAN relaxations of a search, in our DFT code, 6 runs (169 atoms): 202 to 1,664 s each on 4 vCPUs (AMD EPYC, Intel Xeon).", "rough r²SCAN bands, with their saddles and descents, in our DFT code, 23 runs (169 atoms): 588 to 6,039 s each on 4 vCPUs (AMD EPYC, AMD EPYC 9755, Intel Xeon).", "r²SCAN saddle search and single point, in our DFT code, 2 runs (169 atoms): 294 to 816 s each on 8 vCPUs (AMD EPYC 9755, Intel Xeon).", "single points in HSE06, DD-PBE0, HISS, with the search for lower states, in our DFT code, 4 runs (169 atoms): 40 to 46 s each on one H100.", "HSE06 saddle search and single point, in our DFT code, 2 runs (169 atoms): 32 to 66 s each on one H100.", "r²SCAN relaxation and single point, in our DFT code, 2 runs (169 atoms): 382 to 539 s each on 8 vCPUs (Intel Xeon).", "HSE06 relaxation and single point, in our DFT code, 2 runs (169 atoms): 24 to 30 s each on one H100.", "the whole cell's rough r²SCAN force constants, by finite differences, in our DFT code, 3 runs (169 atoms): 199 to 233 s each on one H100."]}